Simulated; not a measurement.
{"subject": "Diffusion of C as an interstitial along the coincidence interface of RuAl(110) with O-terminated α-quartz SiO2(0001)", "series": ["Interstitials diffusing along the coincidence interface of RuAl(110) with O-terminated α-quartz SiO2(0001), in which the moving element changes", "Diffusion of C as an interstitial along interfaces of RuAl (CsCl type), in which the liner or cap changes"], "method": "Plane-wave PAW r²SCAN, at a cutoff of 540 eV, with no spin–orbit coupling, zero-point energy, tunnelling or entropy. The periodic cell has 234 sites and one defect, 8.4 Å from its images. Its size is fixed, as are the atoms at its second interface, 13.8 Å away through the RuAl and 10.7 Å on the other side. The perfect crystal's cell has 128 sites, and meshes that are about as dense. A learned potential proposed the defect's forms and the hops between them, some of several atoms at once, from 4.5 Å into the RuAl, where heights are negative, to 1.0 Å beyond the interface. The guest wasn't tried on the sites of the SiO2 or inside that, where it may lie lower. An optimiser of ours then relaxed on r²SCAN's forces the forms that might be lowest, and the forms and saddles of the lowest routes, aiming at 0.03 eV/Å, on 3 k-points and with a Gaussian smearing of 0.25 eV. Those runs had no spin. For some lesser hop it found only a path that stays under the route's top, and no saddle. Hops in which atoms pass from site to site in a ring round the cell, or that take an antisite about half its width from the rest of the defect, were left out. Each relaxed hop was traced from end to end, in steps that move no atom by more than about 1 Å, so a short one may have no points but its ends and its top. No frequencies were calculated. Each energy is a single point on 19 k-points, with a search for lower electronic states, extrapolated from a smearing of 0.15 eV. There the program solves a few k-points and interpolates to the rest, and the search's trials take a coarser mesh. The other methods are such single points on r²SCAN's deciding structures, on 19 k-points, scaled to their own volume of RuAl: PBEsol (510 eV, lengths × 0.9975) and RPBE (510 eV, lengths × 1.0131). Lengths, charges and moments are r²SCAN's. A route is a chain of hops that carries C on without end, at least partly along the named direction, and its migration barrier is its highest point over that defect's lowest form. Each migration barrier counts from the lowest state in its own cell, so where the interface binds the mover it can have a higher one than the crystal and still carry more.", "known_errors": "In random cases without a gap, a second search, twice as hard and on another potential, changed the easiest direction's value by 0.03 eV on average (2% of the mean value), and by over 0.1 eV in 4 of 32, and the other direction's by 0.02 eV on average (1% of the mean value), and by over 0.1 eV in 3 of 32. In tests, mostly of metals' grain boundaries, a new search in a cell of about twice the area changed the easiest direction's value by 0.15 eV on average (8% of the mean value), and by over 0.1 eV in 7 of 12, and the other direction's by 0.13 eV on average (6% of the mean value), and by over 0.1 eV in 3 of 11. One ordered boundary or interface at 0 K isn't a real one, which is more disordered and has many routes.", "lab_check": "This sort missed its lab check, of activation energies along wires' interfaces. Differences between liners or caps were off by 0.39 eV, or 128% of their measured size. Real liners and caps are often amorphous, and ours are crystals.", "clean_interface": {"method": "r²SCAN", "surface_cells_of_wire_and_partner": [10, 6], "angle_between_their_shortest_lattice_vectors_deg": 0.0, "wire_strain_percent": 0, "partner_principal_strains_percent": [1.1, -1.0], "wire_thickness_A": 13.8, "partner_thickness_A": 10.7, "wire_atoms_in_a_full_layer": 20, "wire_atoms_added_at_the_interface": 12, "wires_outer_layers": [{"atoms": 12, "spacing_from_the_partners_first_layer_A": 1.12}], "pairs_across_the_interface": {"Al-O": {"shortest_A": 1.73, "within_2.24_A": {"pairs_per_nm2": 15.1, "mean_A": 1.89}}, "Al-Si": {"shortest_A": 2.64, "within_2.78_A": {"pairs_per_nm2": 0.8, "mean_A": 2.64}}, "Ru-O": {"shortest_A": 2.17, "within_2.54_A": {"pairs_per_nm2": 1.6, "mean_A": 2.18}}, "Ru-Si": {"shortest_A": 3.04, "within_3.08_A": {"pairs_per_nm2": 0.8, "mean_A": 3.04}}}, "work_of_separation_J_m2": 6.27, "parted_face": "The faces keep the interface's own arrangement or number of atoms, so they aren't both perfect.", "work_of_adhesion_against_a_perfect_face_J_m2": 5.44, "work_of_parting_one_layer_within_the_wire_J_m2": 3.55, "bonds_that_the_partners_bare_face_formed_A": {"O-O": [1.61, 1.61, 1.61, 1.61, 1.61, 1.62]}, "partner": "Every layer of it has distorted, by 0.17 to 1.03 Å.", "doubts": ["Some of these results are doubtful; see the notes after them."], "found_by": "learned potentials' searches over translations and the number of the wire's formula units, with the lowest forms relaxed in r²SCAN. The orientation and termination were chosen, and the interface was kept sharp.", "antisites": "The clean interface already has Ru on sites of the crystal's Al (2.4 to 2.6 Å from the plane). Sites here are named by their atoms in the clean cell. So a guest or vacancy in such an atom's place is really on the other sublattice, and its binding includes that antisite's removal, while the other element in its place restores the crystal's order.", "notes_on_the_results": {"doubts": ["It has an electronic state 0.10 eV a cell below the one in which it was relaxed."]}}, "doubts": ["Some of these results are doubtful; see the notes after them."], "in_the_perfect_crystal": [{"defect": "C as an interstitial", "searched": {"PET-MAD": {"starts": 23, "forms": 2, "paths": 15}, "r²SCAN": {"forms": 2, "paths": 1}}, "forms": [{"form": "A", "C": {"neighbours_A": {"Al": [1.93, 1.93], "Ru": [2.02, 2.02, 2.02, 2.02]}, "next_atom_beyond_those_A": 3.36, "Voronoi_volume_A3": 7.9, "Bader_charge_e": -1.61}, "over_the_lowest_form_eV": {"r²SCAN": 0.0}}, {"form": "B", "C": {"neighbours_A": {"Ru": [1.78, 1.78], "Al": [2.2, 2.2, 2.2, 2.2]}, "next_atom_beyond_those_A": 3.33, "Voronoi_volume_A3": 8.6, "Bader_charge_e": -1.56}, "over_the_lowest_form_eV": {"r²SCAN": 1.31}}], "main_hops": [{"hop": 1, "between_forms": ["B", "A"], "atoms_that_move_A": [["C", 1.49]], "C_at_the_top": {"neighbours_A": {"Ru": [1.81, 1.81], "Al": [2.04, 2.04]}, "next_atom_beyond_those_A": 2.54, "Voronoi_volume_A3": 8.9, "Bader_charge_e": -1.43}, "top_over_its_two_ends_eV": {"r²SCAN": [0.4, 1.72]}, "top_over_the_lowest_form_eV": {"r²SCAN": 1.72}}], "lowest_route_in_any_direction": {"hops_in_a_repeat": 2, "repeat_A": 2.98, "highest_hop": 1, "migration_barrier_eV": {"r²SCAN": 1.72, "PBEsol": 1.73, "RPBE": 1.55}}}], "at_the_interface": [{"defect": "C as an interstitial", "searched": {"PET-MAD": {"starts": 224, "forms": 119, "paths": 696}, "r²SCAN": {"forms": 39, "paths": 30, "further_tops_looked_at": 15}}, "forms": [{"form": "A", "C": {"height_A": -1.44, "neighbours_A": {"Ru": [1.88, 2.01, 2.02], "Al": [2.03, 2.06]}, "next_atom_beyond_those_A": 2.94, "Voronoi_volume_A3": 11.4, "moment_muB": 0.0}, "atoms_between_sites": ["Al", "Al", "C"], "host_atoms_well_off_their_sites": 2, "over_the_lowest_form_eV": {"r²SCAN": 0.0}}, {"form": "B", "C": {"height_A": -1.41, "neighbours_A": {"Ru": [1.87, 1.89], "Al": [2.26, 2.26]}, "next_atom_beyond_those_A": 2.91, "Voronoi_volume_A3": 14.6, "Bader_charge_e": -1.23, "moment_muB": -0.01}, "atoms_between_sites": ["Al", "C", "O"], "host_atoms_well_off_their_sites": 2, "over_the_lowest_form_eV": {"r²SCAN": 0.15}}, {"form": "C", "C": {"height_A": -1.47, "neighbours_A": {"Al": [1.88], "Ru": [1.93, 1.95, 1.99]}, "next_atom_beyond_those_A": 2.78, "Voronoi_volume_A3": 11.8, "Bader_charge_e": -1.2, "moment_muB": -0.01}, "atoms_between_sites": ["Al", "C"], "over_the_lowest_form_eV": {"r²SCAN": 0.19}}, {"form": "D", "C": {"height_A": -1.41, "neighbours_A": {"Ru": [1.88, 1.88], "Al": [2.22, 2.26]}, "next_atom_beyond_those_A": 2.92, "Voronoi_volume_A3": 14.4, "Bader_charge_e": -1.25, "moment_muB": 0.0}, "atoms_between_sites": ["Al", "C"], "host_atoms_well_off_their_sites": 1, "over_the_lowest_form_eV": {"r²SCAN": 0.26}}, {"form": "E", "C": {"height_A": -1.34, "neighbours_A": {"Al": [1.92], "Ru": [1.93, 1.99, 2.0, 2.12]}, "next_atom_beyond_those_A": 3.09, "Voronoi_volume_A3": 11.1, "Bader_charge_e": -1.3, "moment_muB": 0.0}, "atoms_between_sites": ["Al", "C"], "host_atoms_well_off_their_sites": 1, "over_the_lowest_form_eV": {"r²SCAN": 0.32}}, {"form": "F", "C": {"height_A": -2.49, "neighbours_A": {"Ru": [1.88, 2.0, 2.01, 2.08], "Al": [1.93]}, "next_atom_beyond_those_A": 3.25, "Voronoi_volume_A3": 10.6, "Bader_charge_e": -1.22, "moment_muB": 0.02}, "over_the_lowest_form_eV": {"r²SCAN": 0.39}}, {"form": "G", "C": {"height_A": -2.47, "neighbours_A": {"Ru": [1.9, 2.01, 2.01, 2.09], "Al": [1.93]}, "next_atom_beyond_those_A": 2.8, "Voronoi_volume_A3": 9.8, "Bader_charge_e": -1.24, "moment_muB": -0.02}, "over_the_lowest_form_eV": {"r²SCAN": 0.45}}, {"form": "H", "C": {"height_A": -1.27, "neighbours_A": {"Ru": [1.93, 1.97, 2.07, 2.19], "Al": [1.97]}, "next_atom_beyond_those_A": 3.05, "Voronoi_volume_A3": 11.9, "Bader_charge_e": -1.16, "moment_muB": 0.0}, "atoms_between_sites": ["Al", "Al", "C", "O"], "host_atoms_well_off_their_sites": 2, "over_the_lowest_form_eV": {"r²SCAN": 0.49}}, {"form": "I", "C": {"height_A": -1.5, "neighbours_A": {"Ru": [1.88, 1.89, 1.99, 2.04], "Al": [1.98]}, "next_atom_beyond_those_A": 2.82, "Voronoi_volume_A3": 9.5, "Bader_charge_e": -1.15, "moment_muB": 0.0}, "atoms_between_sites": ["Al", "C", "O"], "host_atoms_well_off_their_sites": 2, "over_the_lowest_form_eV": {"r²SCAN": 0.64}}, {"form": "J", "C": {"height_A": -2.07, "neighbours_A": {"Ru": [1.89, 1.94, 2.01, 2.07, 2.42], "Al": [2.07]}, "next_atom_beyond_those_A": 2.94, "Voronoi_volume_A3": 9.1, "Bader_charge_e": -1.05, "moment_muB": 0.0}, "atoms_between_sites": ["Al", "C", "O", "Ru"], "host_atoms_well_off_their_sites": 3, "over_the_lowest_form_eV": {"r²SCAN": 0.69}}, {"form": "K", "C": {"height_A": -0.44, "neighbours_A": {"Ru": [1.87, 2.11], "Al": [1.93, 1.97]}, "next_atom_beyond_those_A": 3.04, "Voronoi_volume_A3": 13.0, "Bader_charge_e": -1.63, "moment_muB": 0.03}, "over_the_lowest_form_eV": {"r²SCAN": 0.88}}, {"form": "L", "C": {"height_A": -0.43, "neighbours_A": {"Ru": [1.79, 2.05], "Al": [2.02, 2.1]}, "next_atom_beyond_those_A": 2.78, "Voronoi_volume_A3": 12.5, "Bader_charge_e": -1.41, "moment_muB": 0.01}, "over_the_lowest_form_eV": {"r²SCAN": 0.97}}, {"form": "M", "C": {"height_A": -1.19, "neighbours_A": {"Ru": [2.0, 2.02, 2.1], "Al": [2.02, 2.06]}, "next_atom_beyond_those_A": 2.83, "Voronoi_volume_A3": 10.8, "Bader_charge_e": -1.55, "moment_muB": -0.01}, "atoms_between_sites": ["Al", "C", "O"], "host_atoms_well_off_their_sites": 1, "over_the_lowest_form_eV": {"r²SCAN": 0.98}}, {"form": "N", "C": {"height_A": -0.81, "neighbours_A": {"Ru": [1.88, 1.96, 2.18], "Al": [1.9]}, "next_atom_beyond_those_A": 2.72, "Voronoi_volume_A3": 11.4, "Bader_charge_e": -1.26, "moment_muB": 0.01}, "atoms_between_sites": ["Al", "C", "O", "Ru"], "host_atoms_well_off_their_sites": 2, "over_the_lowest_form_eV": {"r²SCAN": 1.15}}, {"form": "O", "C": {"height_A": -2.49, "neighbours_A": {"Ru": [1.94, 1.94, 2.08], "Al": [1.97, 1.98, 2.1]}, "next_atom_beyond_those_A": 3.33, "Voronoi_volume_A3": 8.1, "Bader_charge_e": -2.01, "moment_muB": -0.0}, "atoms_between_sites": ["Al", "C"], "host_atoms_well_off_their_sites": 1, "over_the_lowest_form_eV": {"r²SCAN": 1.34}}, {"form": "P", "C": {"height_A": -1.32, "neighbours_A": {"Ru": [1.88, 2.12], "Al": [1.93, 2.13]}, "next_atom_beyond_those_A": 2.71, "Voronoi_volume_A3": 13.2, "Bader_charge_e": -1.57, "moment_muB": 0.01}, "over_the_lowest_form_eV": {"r²SCAN": 1.39}}], "main_hops": [{"hop": 1, "between_forms": ["E", "L"], "atoms_that_move_A": [["C", 1.57]], "C_at_the_top": {"height_A": -0.82, "neighbours_A": {"Ru": [1.83, 1.93], "Al": [1.97]}, "next_atom_beyond_those_A": 2.41, "Voronoi_volume_A3": 12.6, "Bader_charge_e": -1.29, "moment_muB": 0.0}, "top_over_its_two_ends_eV": {"r²SCAN": [0.92, 0.27]}, "top_over_the_lowest_form_eV": {"r²SCAN": 1.24}}, {"hop": 2, "between_forms": ["N", "K"], "atoms_that_move_A": [["O", 1.15], ["C", 1.04], ["Ru", 0.92]], "C_at_the_top": {"height_A": -0.62, "neighbours_A": {"Ru": [1.87, 1.94], "Al": [1.93, 2.22]}, "next_atom_beyond_those_A": 2.72, "Voronoi_volume_A3": 11.9, "Bader_charge_e": -1.46, "moment_muB": -0.0}, "top_over_its_two_ends_eV": {"r²SCAN": [0.11, 0.37]}, "top_over_the_lowest_form_eV": {"r²SCAN": 1.26}}, {"hop": 3, "between_forms": ["H", "M"], "atoms_that_move_A": [["C", 1.69], ["Al", 0.8]], "C_at_the_top": {"height_A": -1.18, "neighbours_A": {"Ru": [1.94, 2.06, 2.36, 2.48], "Al": [2.06, 2.33]}, "next_atom_beyond_those_A": 2.98, "Voronoi_volume_A3": 11.3, "Bader_charge_e": -1.35, "moment_muB": 0.01}, "top_over_its_two_ends_eV": {"r²SCAN": [1.04, 0.55]}, "top_over_the_lowest_form_eV": {"r²SCAN": 1.53}}, {"hop": 4, "between_forms": ["I", "J"], "atoms_that_move_A": [["C", 2.19], ["Ru", 1.52]], "C_at_the_top": {"height_A": -0.98, "neighbours_A": {"Ru": [1.83, 1.96, 1.99], "Al": [2.02]}, "next_atom_beyond_those_A": 2.79, "Voronoi_volume_A3": 11.0, "Bader_charge_e": -1.07, "moment_muB": -0.01}, "top_over_its_two_ends_eV": {"r²SCAN": [0.94, 0.89]}, "top_over_the_lowest_form_eV": {"r²SCAN": 1.58}}, {"hop": 5, "between_forms": ["C", "G"], "atoms_that_move_A": [["C", 2.37]], "C_at_the_top": {"height_A": -1.49, "neighbours_A": {"Ru": [1.85, 1.87]}, "next_atom_beyond_those_A": 2.27, "Voronoi_volume_A3": 11.1, "Bader_charge_e": -1.19, "moment_muB": 0.02}, "top_over_its_two_ends_eV": {"r²SCAN": [1.53, 1.28]}, "top_over_the_lowest_form_eV": {"r²SCAN": 1.72}}, {"hop": 6, "between_forms": ["B", "P"], "atoms_that_move_A": [["Al", 2.15], ["C", 0.96]], "C_at_the_top": {"height_A": -1.32, "neighbours_A": {"Al": [1.91, 2.03], "Ru": [1.93, 2.1]}, "next_atom_beyond_those_A": 2.76, "Voronoi_volume_A3": 12.7, "Bader_charge_e": -1.65, "moment_muB": -0.02}, "top_over_its_two_ends_eV": {"r²SCAN": [1.63, 0.38]}, "top_over_the_lowest_form_eV": {"r²SCAN": 1.77}}, {"hop": 7, "between_forms": ["F", "P"], "atoms_that_move_A": [["C", 2.58], ["Al", 0.81]], "C_at_the_top": {"height_A": -1.34, "neighbours_A": {"Ru": [1.89], "Al": [2.04, 2.12, 2.15]}, "next_atom_beyond_those_A": 2.58, "Voronoi_volume_A3": 13.1, "Bader_charge_e": -1.7, "moment_muB": -0.0}, "top_over_its_two_ends_eV": {"r²SCAN": [1.68, 0.68]}, "top_over_the_lowest_form_eV": {"r²SCAN": 2.08}}, {"hop": 8, "between_forms": ["D", "O"], "atoms_that_move_A": [["C", 2.51]], "C_at_the_top": {"height_A": -1.45, "neighbours_A": {"Ru": [1.84], "Al": [1.91, 2.17, 2.17, 2.17]}, "next_atom_beyond_those_A": 2.58, "Voronoi_volume_A3": 11.9, "moment_muB": 0.01}, "top_over_its_two_ends_eV": {"r²SCAN": [1.82, 0.74]}, "top_over_the_lowest_form_eV": {"r²SCAN": 2.08}}], "lowest_route_along_[001]": {"hops_in_a_repeat": 15, "repeat_A": {"[001]": 14.91, "[1-10]": 0.0}, "highest_hop": 8, "migration_barrier_eV": {"r²SCAN": 2.08, "PBEsol": 2.0, "RPBE": 1.88}}, "lowest_route_along_[1-10]": {"hops_in_a_repeat": 14, "repeat_A": {"[001]": 0.0, "[1-10]": 8.44}, "highest_hop": 4, "migration_barrier_eV": {"r²SCAN": 1.58, "PBEsol": 1.34, "RPBE": 1.42}}}], "result": {"in the perfect crystal": {"migration_barrier_eV": {"r²SCAN": 1.72, "PBEsol": 1.73, "RPBE": 1.55}}, "along [001]": {"migration_barrier_eV": {"r²SCAN": 2.08, "PBEsol": 2.0, "RPBE": 1.88}}, "along [1-10]": {"migration_barrier_eV": {"r²SCAN": 1.58, "PBEsol": 1.34, "RPBE": 1.42}}, "segregation_energy_eV_negative_if_bound": {"r²SCAN": -0.8, "PBEsol": -0.56, "RPBE": -0.62}, "easiest_top_over_the_lowest_state_in_the_perfect_crystal_eV": {"r²SCAN": 0.78, "PBEsol": 0.78, "RPBE": 0.8}, "easiest_direction_less_the_perfect_crystal_eV": {"r²SCAN": -0.14, "PBEsol": -0.39, "RPBE": -0.12}, "agreement": "The methods agree on the sign. In r²SCAN, PBEsol and RPBE the migration barrier is lower along the interface. They span 0.27 eV, or 69% of the largest.", "with_the_segregation_energy_counted": {"about": "That difference plus the segregation energy is the change in the activation energy of the flux that this defect carries, while it's dilute and in equilibrium with the perfect crystal. A strongly bound one soon fills its sites, and then gains less. Another defect may carry more.", "easiest_direction_less_the_perfect_crystal_eV": {"r²SCAN": -0.94, "PBEsol": -0.95, "RPBE": -0.75}, "agreement": "The methods agree on the sign. In r²SCAN, PBEsol and RPBE that flux has a lower activation energy along the interface. They span 0.20 eV, or 21% of the largest."}, "log10_rates": {"about": "The common logarithm of (kT/h) exp(−E/kT), per second, with that migration barrier as E. The prefactor is assumed, and entropies and correlation are left out, so it may be off by a few powers of ten. It's for a defect that is already there.", "at_100_C": {"easiest direction": {"r²SCAN": -8.4, "PBEsol": -5.2, "RPBE": -6.3, "spread": 3.2}, "perfect crystal": {"r²SCAN": -10.3, "PBEsol": -10.5, "RPBE": -8.0, "spread": 2.5}}, "at_400_C": {"easiest direction": {"r²SCAN": 1.3, "PBEsol": 3.1, "RPBE": 2.5, "spread": 1.8}, "perfect crystal": {"r²SCAN": 0.3, "PBEsol": 0.2, "RPBE": 1.5, "spread": 1.3}}}}, "structures": {"of": "C as an interstitial, at the interface, relaxed in r²SCAN", "cell_A": [[0.0, 8.4365, 0.0], [-14.9137, 0.0, 0.0], [-0.4803, -0.4658, 24.4985]], "interface_at_z_A": 12.25, "symbols": "Ru Al Ru Al Ru Al Ru Al Ru Al Ru Al Ru Al Ru Al Ru Al Ru Al Si Si Si Si Si Si O O O O O O O O O O O O Ru Al Ru Al Ru Al Ru Al Ru Al Ru Al Ru Al Ru Al Ru Al Ru Al Ru Al Ru Al Ru Al Ru Al Ru Al Ru Al Ru Al Ru Al Ru Al Ru Al Ru Al Ru Al Ru Al Ru Al Ru Al Ru Al Ru Al Ru Al Ru Al Ru Al Ru Al Ru Al Ru Al Ru Al Ru Al Ru Al Ru Al Ru Al Ru Al Ru Al Ru Al Ru Al Ru Al Ru Al Ru Al Ru Al Ru Al Ru Al Ru Al Ru Al O O O O O O O O O O O O Si Si Si Si Si Si O O O O O O O O O O O O Si Si Si Si Si Si O O O O O O O O O O O O Si Si Si Si Si Si O O O O O O O O O O O O Si Si Si Si Si Si O O O O O O O O O O O O Ru Ru Ru Al Al Al Al Al Ru Ru Al Ru C", "lowest_form_A": [[2.06, -0.82, 23.58], [3.82, -7.45, 23.64], [2.19, -5.2, 23.88], [3.66, -2.78, 23.63], [5.43, -0.89, 23.56], [6.61, -6.88, 23.72], [4.87, -5.05, 23.5], [6.68, -3.21, 23.64], [8.08, -0.75, 23.67], [9.74, -7.26, 23.38], [8.36, -5.07, 23.51], [9.58, -2.79, 23.76], [11.22, -0.86, 23.61], [12.68, -7.21, 23.81], [11.17, -5.09, 23.8], [12.56, -3.02, 23.34], [14.09, -0.95, 23.8], [0.52, -7.18, 23.4], [14.11, -5.05, 23.71], [0.78, -3.08, 23.68], [0.29, -2.57, 21.15], [5.18, -2.75, 21.06], [10.23, -2.83, 21.06], [2.67, -6.99, 21.08], [7.71, -7.05, 21.05], [12.63, -6.87, 21.21], [1.59, -2.43, 22.08], [6.38, -2.33, 22.07], [11.56, -2.48, 21.91], [3.97, -6.7, 22.0], [8.97, -6.5, 21.9], [13.91, -6.81, 22.22], [4.13, -3.53, 22.04], [9.16, -3.43, 22.13], [14.15, -3.05, 22.34], [6.81, -7.83, 22.19], [11.47, -7.27, 22.32], [1.57, -7.72, 22.04], [2.66, -6.62, 1.05], [4.27, -4.56, 1.31], [2.69, -2.51, 1.17], [4.17, -0.39, 1.15], [5.65, -6.71, 1.18], [7.14, -4.59, 1.16], [5.67, -2.48, 1.14], [7.13, -0.37, 1.25], [8.67, -6.72, 1.1], [10.07, -4.57, 1.25], [8.61, -2.47, 1.18], [10.15, -0.38, 1.2], [11.57, -6.68, 1.18], [13.17, -4.62, 1.29], [11.67, -2.53, 1.11], [13.04, -0.33, 1.27], [14.66, -6.74, 1.2], [1.09, -4.54, 1.32], [14.56, -2.43, 1.14], [1.26, -0.38, 1.25], [2.67, -4.6, 3.33], [4.18, -2.5, 3.3], [2.7, -0.38, 3.29], [4.15, -6.7, 3.3], [5.7, -4.62, 3.33], [7.12, -2.47, 3.29], [5.64, -0.37, 3.3], [7.18, -6.72, 3.29], [8.62, -4.59, 3.29], [10.16, -2.49, 3.27], [8.65, -0.38, 3.31], [10.1, -6.7, 3.31], [11.62, -4.61, 3.31], [13.1, -2.48, 3.31], [11.6, -0.38, 3.31], [13.11, -6.71, 3.3], [14.6, -4.6, 3.37], [1.17, -2.48, 3.3], [14.6, -0.38, 3.3], [1.21, -6.71, 3.33], [2.66, -2.48, 5.42], [4.2, -0.39, 5.39], [2.68, -6.74, 5.45], [4.13, -4.61, 5.39], [5.66, -2.51, 5.43], [7.12, -0.37, 5.4], [5.66, -6.69, 5.45], [7.2, -4.6, 5.42], [8.65, -2.48, 5.38], [10.15, -0.38, 5.41], [8.65, -6.7, 5.43], [10.12, -4.59, 5.38], [11.63, -2.49, 5.42], [13.11, -0.37, 5.4], [11.61, -6.7, 5.42], [13.08, -4.61, 5.43], [14.58, -2.5, 5.42], [1.15, -0.39, 5.37], [14.6, -6.71, 5.44], [1.21, -4.61, 5.45], [2.62, -0.41, 7.53], [4.15, -6.72, 7.55], [2.75, -4.63, 7.66], [4.14, -2.5, 7.45], [5.57, -0.38, 7.61], [7.16, -6.71, 7.53], [5.67, -4.6, 7.54], [7.18, -2.45, 7.43], [8.65, -0.35, 7.48], [10.17, -6.7, 7.58], [8.64, -4.59, 7.58], [10.14, -2.46, 7.49], [11.66, -0.36, 7.52], [13.08, -6.7, 7.54], [11.57, -4.59, 7.53], [13.09, -2.48, 7.59], [14.66, -0.39, 7.54], [1.18, -6.68, 7.54], [14.58, -4.6, 7.51], [1.14, -2.54, 7.5], [2.63, -6.68, 9.81], [4.42, -6.65, 11.96], [2.62, -2.6, 9.6], [4.07, -2.46, 11.54], [5.63, -6.82, 9.7], [7.18, -6.1, 11.59], [5.68, -2.46, 9.53], [11.56, -0.58, 11.7], [8.69, -6.62, 9.75], [10.18, -4.59, 9.7], [7.04, -4.58, 9.59], [10.11, -0.32, 9.49], [11.75, -6.82, 10.0], [13.04, -4.54, 9.47], [11.52, -2.38, 9.8], [13.22, -0.42, 9.55], [14.6, -6.72, 9.66], [1.01, -4.62, 9.59], [14.62, -2.52, 9.8], [7.32, -0.23, 9.51], [1.45, -3.89, 12.91], [7.59, -4.37, 12.71], [12.69, -4.36, 12.72], [4.48, -8.13, 12.99], [10.25, -8.34, 12.81], [0.34, -0.24, 12.85], [2.93, -1.82, 12.9], [8.49, -1.83, 13.39], [12.84, -1.38, 12.85], [5.92, -6.05, 12.98], [10.32, -5.57, 13.14], [-0.06, -6.05, 12.98], [3.64, -0.73, 13.89], [9.21, -0.53, 13.93], [13.99, -0.62, 13.77], [6.55, -4.85, 13.87], [11.46, -4.7, 13.81], [0.84, -5.0, 13.9], [-0.08, -4.18, 14.93], [5.44, -3.8, 14.36], [10.82, -3.33, 14.38], [2.53, -8.34, 14.73], [8.16, -7.81, 14.37], [13.12, -7.84, 14.4], [4.66, -1.42, 14.95], [10.06, -0.97, 15.24], [-0.4, -1.58, 14.94], [7.38, -5.4, 15.13], [12.16, -5.48, 15.04], [1.97, -5.79, 14.77], [0.16, -2.83, 15.78], [5.23, -2.76, 15.61], [10.43, -2.48, 15.71], [2.57, -7.01, 15.65], [7.84, -6.86, 15.66], [12.77, -6.84, 15.63], [1.72, -2.63, 16.16], [6.66, -2.55, 16.32], [11.77, -2.36, 16.59], [4.08, -6.73, 16.15], [9.18, -6.69, 16.52], [14.15, -6.54, 16.4], [4.18, -3.34, 16.69], [9.22, -3.16, 16.55], [14.28, -2.98, 17.16], [6.62, -7.46, 16.54], [11.73, -7.48, 16.67], [1.66, -7.3, 16.96], [2.74, -3.0, 17.37], [7.82, -3.01, 17.35], [12.77, -2.91, 17.7], [5.2, -7.14, 17.26], [10.34, -7.27, 17.47], [0.19, -7.08, 17.58], [2.22, -4.3, 18.17], [7.45, -4.4, 18.09], [12.33, -4.39, 18.15], [4.79, -8.49, 18.05], [9.92, -8.69, 18.1], [14.52, -8.46, 18.16], [2.85, -1.76, 18.4], [7.92, -1.87, 18.49], [12.76, -1.88, 18.95], [5.34, -5.91, 18.31], [10.54, -6.23, 18.69], [0.25, -5.97, 18.75], [3.8, -0.69, 19.16], [8.89, -0.8, 19.21], [13.7, -0.66, 19.4], [6.34, -4.96, 19.15], [11.38, -5.0, 19.29], [1.27, -4.88, 19.35], [0.4, -3.68, 20.0], [5.56, -3.71, 19.81], [10.39, -3.85, 19.82], [2.92, -7.94, 19.8], [8.02, -8.03, 19.81], [12.75, -7.98, 20.06], [4.6, -1.41, 20.36], [9.7, -1.45, 20.43], [-0.17, -1.17, 20.52], [6.99, -5.78, 20.36], [12.3, -5.46, 20.54], [2.14, -5.56, 20.52], [8.6, -2.5, 9.66], [3.89, -0.38, 9.7], [1.32, -0.42, 9.68], [13.4, -5.88, 11.76], [10.09, -6.7, 11.82], [0.84, -7.29, 11.78], [13.05, -2.83, 11.69], [8.29, -2.88, 12.05], [2.71, -4.9, 11.45], [5.8, -0.63, 11.49], [1.34, -2.41, 11.81], [4.49, -4.59, 9.83], [7.09, -1.81, 10.81]], "top_of_the_easiest_route_A": [[2.06, -0.82, 23.58], [3.82, -7.45, 23.64], [2.19, -5.2, 23.88], [3.66, -2.78, 23.63], [5.43, -0.89, 23.56], [6.61, -6.88, 23.72], [4.87, -5.05, 23.5], [6.68, -3.21, 23.64], [8.08, -0.75, 23.67], [9.74, -7.26, 23.38], [8.36, -5.07, 23.51], [9.58, -2.79, 23.76], [11.22, -0.86, 23.61], [12.68, -7.21, 23.81], [11.17, -5.09, 23.8], [12.56, -3.02, 23.34], [14.09, -0.95, 23.8], [0.52, -7.18, 23.4], [14.11, -5.05, 23.71], [0.78, -3.08, 23.68], [0.29, -2.57, 21.15], [5.18, -2.75, 21.06], [10.23, -2.83, 21.06], [2.67, -6.99, 21.08], [7.71, -7.05, 21.05], [12.63, -6.87, 21.21], [1.59, -2.43, 22.08], [6.38, -2.33, 22.07], [11.56, -2.48, 21.91], [3.97, -6.7, 22.0], [8.97, -6.5, 21.9], [13.91, -6.81, 22.22], [4.13, -3.53, 22.04], [9.16, -3.43, 22.13], [14.15, -3.05, 22.34], [6.81, -7.83, 22.19], [11.47, -7.27, 22.32], [1.57, -7.72, 22.04], [2.68, -6.62, 1.06], [4.28, -4.56, 1.31], [2.7, -2.51, 1.18], [4.18, -0.39, 1.16], [5.65, -6.71, 1.18], [7.15, -4.59, 1.16], [5.68, -2.48, 1.14], [7.14, -0.37, 1.25], [8.68, -6.72, 1.1], [10.08, -4.57, 1.24], [8.61, -2.47, 1.18], [10.16, -0.38, 1.19], [11.58, -6.67, 1.18], [13.18, -4.61, 1.29], [11.68, -2.52, 1.11], [13.06, -0.33, 1.27], [14.68, -6.73, 1.19], [1.11, -4.54, 1.32], [14.58, -2.42, 1.14], [1.28, -0.37, 1.26], [2.7, -4.59, 3.34], [4.2, -2.49, 3.33], [2.72, -0.38, 3.32], [4.17, -6.69, 3.32], [5.7, -4.6, 3.34], [7.13, -2.47, 3.32], [5.66, -0.37, 3.31], [7.18, -6.72, 3.29], [8.63, -4.58, 3.28], [10.17, -2.49, 3.27], [8.66, -0.38, 3.31], [10.12, -6.69, 3.3], [11.64, -4.6, 3.3], [13.13, -2.48, 3.3], [11.63, -0.37, 3.29], [13.14, -6.7, 3.29], [14.63, -4.59, 3.37], [1.22, -2.48, 3.32], [14.64, -0.37, 3.3], [1.24, -6.71, 3.33], [2.72, -2.47, 5.49], [4.23, -0.38, 5.43], [2.7, -6.74, 5.48], [4.15, -4.6, 5.42], [5.68, -2.51, 5.5], [7.14, -0.37, 5.41], [5.68, -6.69, 5.47], [7.22, -4.59, 5.41], [8.67, -2.47, 5.4], [10.18, -0.37, 5.38], [8.67, -6.7, 5.41], [10.15, -4.58, 5.36], [11.66, -2.47, 5.39], [13.16, -0.36, 5.36], [11.64, -6.69, 5.39], [13.12, -4.59, 5.42], [14.63, -2.48, 5.42], [1.19, -0.38, 5.4], [14.65, -6.7, 5.42], [1.26, -4.59, 5.45], [2.68, -0.42, 7.56], [4.15, -6.73, 7.58], [2.78, -4.61, 7.71], [4.23, -2.49, 7.65], [5.62, -0.36, 7.69], [7.22, -6.72, 7.51], [5.71, -4.62, 7.53], [7.2, -2.43, 7.51], [8.71, -0.35, 7.44], [10.19, -6.67, 7.54], [8.67, -4.59, 7.55], [10.2, -2.45, 7.47], [11.74, -0.35, 7.46], [13.13, -6.67, 7.48], [11.6, -4.57, 7.48], [13.16, -2.47, 7.53], [14.67, -0.36, 7.57], [1.22, -6.68, 7.56], [14.64, -4.59, 7.5], [1.17, -2.52, 7.52], [2.64, -6.6, 9.87], [4.44, -6.74, 11.93], [2.56, -2.55, 9.69], [3.92, -2.52, 11.69], [5.74, -6.68, 9.63], [7.22, -5.81, 11.6], [5.83, -2.25, 9.96], [10.25, -1.74, 11.48], [8.66, -6.62, 9.75], [10.2, -4.6, 9.65], [7.09, -4.43, 9.56], [10.24, -0.23, 9.38], [11.75, -6.66, 9.78], [13.1, -4.5, 9.44], [11.64, -2.42, 9.68], [13.16, -0.39, 9.66], [14.56, -6.7, 9.65], [0.99, -4.58, 9.63], [14.63, -2.46, 9.8], [7.44, -0.32, 9.48], [1.36, -3.83, 12.86], [7.53, -4.24, 12.78], [12.6, -4.49, 12.64], [4.0, -7.74, 13.28], [9.96, -8.71, 12.62], [0.39, -0.44, 12.81], [2.9, -1.76, 13.02], [7.71, -1.51, 13.11], [13.03, -1.78, 13.12], [5.86, -5.95, 12.93], [10.4, -5.95, 13.12], [-0.04, -6.09, 12.94], [3.51, -0.6, 14.03], [8.85, -0.6, 13.81], [14.02, -0.77, 13.83], [6.46, -4.79, 13.9], [11.41, -4.89, 13.74], [0.81, -4.99, 13.85], [-0.11, -4.16, 14.89], [5.35, -3.73, 14.37], [10.61, -3.57, 14.27], [2.38, -8.48, 15.05], [8.1, -7.72, 14.38], [13.18, -7.9, 14.35], [4.68, -1.3, 14.94], [9.66, -1.28, 15.03], [-0.22, -1.47, 15.12], [7.27, -5.36, 15.16], [12.18, -5.54, 15.0], [1.94, -5.83, 14.69], [0.18, -2.86, 15.81], [5.23, -2.66, 15.61], [10.3, -2.66, 15.59], [2.51, -6.99, 15.69], [7.78, -6.81, 15.68], [12.76, -6.92, 15.57], [1.74, -2.79, 16.22], [6.7, -2.51, 16.27], [11.68, -2.41, 16.39], [4.04, -6.7, 16.16], [9.13, -6.65, 16.53], [14.06, -6.57, 16.43], [4.22, -3.24, 16.75], [9.2, -3.31, 16.59], [14.2, -3.03, 17.13], [6.58, -7.43, 16.57], [11.63, -7.58, 16.54], [1.63, -7.09, 17.04], [2.77, -3.03, 17.43], [7.79, -3.05, 17.34], [12.67, -2.88, 17.58], [5.14, -7.14, 17.27], [10.31, -7.29, 17.42], [0.14, -7.02, 17.62], [2.3, -4.35, 18.24], [7.34, -4.43, 18.06], [12.22, -4.34, 18.1], [4.74, -8.52, 18.01], [9.85, -8.7, 18.04], [14.54, -8.43, 18.2], [2.79, -1.78, 18.45], [7.92, -1.92, 18.5], [12.66, -1.8, 18.78], [5.26, -5.95, 18.37], [10.59, -6.27, 18.65], [0.16, -5.91, 18.79], [3.78, -0.7, 19.16], [8.87, -0.82, 19.19], [13.65, -0.66, 19.37], [6.29, -4.98, 19.16], [11.36, -5.01, 19.27], [1.27, -4.88, 19.37], [0.42, -3.66, 19.99], [5.54, -3.73, 19.82], [10.36, -3.9, 19.85], [2.92, -7.94, 19.8], [8.02, -8.06, 19.82], [12.72, -7.99, 20.07], [4.6, -1.41, 20.35], [9.73, -1.46, 20.39], [-0.26, -1.21, 20.5], [6.99, -5.79, 20.35], [12.32, -5.47, 20.5], [2.1, -5.58, 20.56], [8.76, -2.47, 9.64], [3.93, -0.28, 9.83], [1.33, -0.36, 9.68], [13.37, -5.9, 11.7], [10.19, -6.98, 11.72], [0.8, -7.36, 11.77], [12.98, -2.8, 11.71], [7.59, -2.73, 11.77], [2.7, -4.79, 11.47], [6.6, 0.03, 11.65], [1.22, -2.15, 11.94], [4.53, -4.46, 9.79], [5.1, -0.93, 11.27]]}, "notes_on_the_results": {"doubts": ["For C as an interstitial, at the interface: its lowest form also has Al of the clean cell over 0.7 Å from any site, as when the guest pushes an atom aside or takes its place, or the other material flexes. The relaxed hops of its routes don't pass that form, so its barriers assume equilibrium between the forms, and leaving it may take more.", "For C as an interstitial, at the interface: in r²SCAN, the cell without the defect is magnetic, which may be an artefact.", "For C as an interstitial, at the interface: the final single point at its lowest form is magnetic, which lowers it by 0.12 eV in r²SCAN, and it wasn't relaxed in that state.", "For C as an interstitial, at the interface: the final single point at its highest point along [001] is magnetic, which lowers it by 0.13 eV in r²SCAN, and it wasn't relaxed in that state.", "For C as an interstitial, at the interface: the final single point at its highest point along [1-10] is magnetic, which lowers it by 0.11 eV in r²SCAN, and it wasn't relaxed in that state."]}, "run_times": ["search for forms and paths on the learned potential PET-MAD (235 atoms): 12,181 s on 16 vCPUs (Intel Xeon).", "r²SCAN relaxations of forms, paths and saddles in the DFT code, 77 runs (235 atoms): 89 to 3,479 s each on 16 vCPUs (AMD EPYC, AMD EPYC 9755, Intel Xeon, Intel Xeon 6975P-C, Intel Xeon Platinum 8488C).", "search for forms and paths on the learned potential PET-MAD, 14 runs (129 to 235 atoms): 2 to 5,104 s each on 8 vCPUs (AMD EPYC, Intel Xeon).", "r²SCAN single point, with a search for lower electronic states, in the DFT code, 28 runs (129 to 235 atoms): 39 to 271 s each on one H100.", "PBEsol stresses of the perfect crystal, for its lattice, in the DFT code (2 atoms): 5 s on 16 vCPUs (AMD EPYC).", "PBEsol single point, with a search for lower electronic states, in the DFT code, 6 runs (234 to 235 atoms): 31 to 40 s each on one H100.", "RPBE stresses of the perfect crystal, for its lattice, in the DFT code (2 atoms): 5 s on 16 vCPUs (AMD EPYC).", "RPBE single point, with a search for lower electronic states, in the DFT code, 7 runs (129 to 235 atoms): 22 to 69 s each on one H100.", "r²SCAN relaxations of forms, paths and saddles in the DFT code, 3 runs (129 atoms): 253 to 673 s each on 8 vCPUs (AMD EPYC, Intel Xeon).", "PBEsol single point, with a search for lower electronic states, in the DFT code, 3 runs (128 to 129 atoms): 109 to 175 s each on 16 vCPUs (AMD EPYC).", "RPBE single point, with a search for lower electronic states, in the DFT code, 2 runs (128 to 129 atoms): 146 to 588 s each on 16 vCPUs (AMD EPYC, Intel Xeon).", "r²SCAN single point, with a search for lower electronic states, in the DFT code (128 atoms): 397 s on 16 vCPUs (AMD EPYC)."]}